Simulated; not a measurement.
{"formula": "Ba3YSe4", "space_group": "Cmmm", "property": "plasma frequency and Fermi velocity", "method": {"name": "r²SCAN+rVV10", "program": "The DFT code and BoltzTraP2 26.3.1", "known_error": "In our tests on 28 metals, its plasma frequencies missed the measured ones by 13% in the median and were mostly too high, most of all in the magnets Fe and FeSn, at 1.7 and 2.6 times the measured."}, "notes": ["BoltzTraP2 interpolated the bands from 366 irreducible k-points. The sums over the Fermi surface are at 300 K, without spin–orbit coupling. The plasma frequency is Drude's, unscreened. All electrons are taken to have one mean free path λ, which isn't calculated. Correlations that make electrons heavier are left out."], "structure": {"cell": {"a": 9.08, "b": 12.712, "c": 4.453}, "sites": [["Ba", "2a", 0, 0, 0], ["Ba", "4f", 0.25, 0.25, 0.5], ["Y", "2b", 0.5, 0, 0], ["Se", "4h", 0.2783, 0, 0.5], ["Se", "4i", 0, 0.2678, 0]], "relaxed_in": "r²SCAN+rVV10", "starting_structure": "a guess, made by putting other elements into a known structure and scaling its cell"}, "values": {"plasma_frequency_eV": 3.09, "rms_fermi_velocity_1e5_m_per_s": 6.66, "resistivity_times_mean_free_path_1e-16_ohm_m2": 34.4, "lowest_plasma_frequency_eV": 2.91, "highest_plasma_frequency_eV": 3.24, "resistivity_times_mean_free_path_along_best_axis_1e-16_ohm_m2": 31.8, "resistivity_times_mean_free_path_along_worst_axis_1e-16_ohm_m2": 38.8}, "ground_state": {"method": "r²SCAN+rVV10", "program": "dft", "energy_above_hull_meV_per_atom": 47, "magnetic_order": "none"}, "notes_on_the_results": {"notes": ["The plasma frequency is 3.24 eV along c, 3.12 along a and 2.91 along b, with a root mean square of 3.09. On their own k-mesh, these sums have 0.27 states per eV and atom at the Fermi level.", "The resistivity times λ is 31.8 × 10⁻¹⁶ Ω m² along c, 33.4 along a and 38.8 along b, with a harmonic mean of 34.4."]}, "run_times": {"this_property": ["r²SCAN+rVV10 single point with band energies, 5 runs (8 atoms, 180 k-points): from 9 s (bands at 58 k-points) to 25 s (bands at 320 k-points) on 16 vCPUs (AMD EPYC), summing to 75 s.", "BoltzTraP2, band interpolation and Boltzmann transport, 3 runs (8 atoms, 2 bands): from 2 s (152 irreducible k-points) to 3 s (366 irreducible k-points) on 4 vCPUs (AMD EPYC), summing to 8 s.", "Together these used 21 vCPU-minutes."]}}